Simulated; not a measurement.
{"series": "Vacancies, alone or with a guest, diffusing along the Σ5 (210)[001] symmetric tilt boundary of TiN (rock salt)", "what_changes": "the moving element", "about": "These values are gathered from the members' own records, and the series may have further members that aren't given here. A pair of members is compared in the methods that have both. The methods disagree on it if two put it in opposite orders, each by more than any stated margin, and it's otherwise too close to tell if one is within that margin. Signs are counted likewise. A percentage is null where the mean size is within the margin. Agreement between methods doesn't show that they're right.", "quantities": [{"quantity": "migration barrier in the easiest direction, in eV", "methods_and_checks": [{"for": ["C in place of N, with one N vacancy", "the N vacancy", "O in place of N, with one N vacancy", "F in place of N, with one N vacancy", "Al in place of Ti, with one Ti vacancy", "Si in place of Ti, with one Ti vacancy", "Cl in place of N, with one N vacancy", "the Ti vacancy", "Cu in place of Ti, with one Ti vacancy", "Ru in place of Ti, with one Ti vacancy", "W in place of Ti, with one Ti vacancy"], "about": "r²SCAN forms and saddles in the DFT code, from a learned potential's search, with the other methods as single points on those structures, scaled to their own lattices. They're at 0 K, with one defect in a small periodic cell. Each migration barrier counts from the lowest state in its own cell, so a boundary that binds the mover can have a higher one than the crystal and still carry more. A migration barrier leaves out the cost of forming the defect. No antisites were sought. Too few measurements could be compared to pass or fail our migration barriers in conducting compounds. The mean error of r²SCAN was 1.56 eV for 3 loosely measured activation energies of guests in films of TiN (205% of their size, with all of ours too high). Such measurements disagree widely, and a film may have open gaps between its grains."}, {"for": ["Co in place of Ti, with one Ti vacancy"], "about": "r²SCAN forms and saddles in the DFT code, from a learned potential's search, with the other methods as single points on those structures, scaled to their own lattices. They're at 0 K, with one defect in a small periodic cell. Each migration barrier counts from the lowest state in its own cell, so a boundary that binds the mover can have a higher one than the crystal and still carry more. A migration barrier leaves out the cost of forming the defect. No antisites were sought. Too few measurements could be compared to pass or fail our migration barriers in conducting compounds. The mean error of r²SCAN was 1.56 eV for 3 loosely measured activation energies of guests in films of TiN (205% of their size, with all of ours too high). Such measurements disagree widely, and a film may have open gaps between its grains."}], "members": [{"member": "C in place of N, with one N vacancy", "r²SCAN": 3.27, "PBEsol": 3.12, "RPBE": 3.19}, {"member": "the N vacancy", "r²SCAN": 2.48, "PBEsol": 2.5, "RPBE": 2.33}, {"member": "O in place of N, with one N vacancy", "r²SCAN": 2.42, "PBEsol": 2.4, "RPBE": 2.33}, {"member": "F in place of N, with one N vacancy", "r²SCAN": 3.35, "PBEsol": 3.48, "RPBE": 3.13}, {"member": "Al in place of Ti, with one Ti vacancy", "r²SCAN": 3.57, "PBEsol": 3.61, "RPBE": 3.36}, {"member": "Si in place of Ti, with one Ti vacancy", "note": "For Si in place of Ti, with one Ti vacancy, at the boundary: the final single point at its highest point along [001] is magnetic, which lowers it by 0.08 eV in r²SCAN, and it wasn't relaxed in that state.", "r²SCAN": 3.0, "PBEsol": 3.42, "RPBE": 3.03}, {"member": "Cl in place of N, with one N vacancy", "note": "For Cl in place of N, with one N vacancy, at the boundary: the final single point at its lowest form is magnetic, which lowers it by 0.09 eV in r²SCAN, and it wasn't relaxed in that state.", "r²SCAN": 2.74, "PBEsol": 2.59, "RPBE": 2.4}, {"member": "the Ti vacancy", "r²SCAN": 3.14, "PBEsol": 3.16, "RPBE": 2.99}, {"member": "Co in place of Ti, with one Ti vacancy", "r²SCAN": 3.03, "PBEsol": 2.54, "RPBE": 2.35}, {"member": "Cu in place of Ti, with one Ti vacancy", "r²SCAN": 2.83, "PBEsol": 3.1, "RPBE": 2.56}, {"member": "Ru in place of Ti, with one Ti vacancy", "r²SCAN": 2.95, "PBEsol": 3.09, "RPBE": 2.76}, {"member": "W in place of Ti, with one Ti vacancy", "r²SCAN": 3.26, "PBEsol": 3.45, "RPBE": 3.09}], "agreement": {"margin": 0.05, "PBEsol against r²SCAN": {"on_each_member's_sign": {"agree": 12, "disagree": 0}, "on_each_pair's_order": {"agree": 51, "disagree": 4, "too_close_to_tell": 11}, "mean_difference": 0.035, "mean_absolute_difference_as_percent_of_the_mean_size": 5.7, "mean_absolute_difference_in_changes_between_members_as_percent_of_their_mean_size": 64.3}, "RPBE against r²SCAN": {"on_each_member's_sign": {"agree": 12, "disagree": 0}, "on_each_pair's_order": {"agree": 54, "disagree": 3, "too_close_to_tell": 9}, "mean_difference": -0.21, "mean_absolute_difference_as_percent_of_the_mean_size": 7.2, "mean_absolute_difference_in_changes_between_members_as_percent_of_their_mean_size": 44.4}}}, {"quantity": "segregation energy of the lowest state, in eV (negative where it's bound)", "methods_and_checks": [{"for": ["C in place of N, with one N vacancy", "the N vacancy", "O in place of N, with one N vacancy", "F in place of N, with one N vacancy", "Al in place of Ti, with one Ti vacancy", "Si in place of Ti, with one Ti vacancy", "Cl in place of N, with one N vacancy", "the Ti vacancy", "Ru in place of Ti, with one Ti vacancy", "W in place of Ti, with one Ti vacancy"], "about": "r²SCAN forms and saddles in the DFT code, from a learned potential's search, with the other methods as single points on those structures, scaled to their own lattices. They're at 0 K, with one defect in a small periodic cell. Each migration barrier counts from the lowest state in its own cell, so a boundary that binds the mover can have a higher one than the crystal and still carry more. A migration barrier leaves out the cost of forming the defect. No antisites were sought. Too few measurements could be compared to pass or fail our migration barriers in conducting compounds. The mean error of r²SCAN was 1.56 eV for 3 loosely measured activation energies of guests in films of TiN (205% of their size, with all of ours too high). Such measurements disagree widely, and a film may have open gaps between its grains."}, {"for": ["Co in place of Ti, with one Ti vacancy"], "about": "r²SCAN forms and saddles in the DFT code, from a learned potential's search, with the other methods as single points on those structures, scaled to their own lattices. They're at 0 K, with one defect in a small periodic cell. Each migration barrier counts from the lowest state in its own cell, so a boundary that binds the mover can have a higher one than the crystal and still carry more. A migration barrier leaves out the cost of forming the defect. No antisites were sought. Too few measurements could be compared to pass or fail our migration barriers in conducting compounds. The mean error of r²SCAN was 1.56 eV for 3 loosely measured activation energies of guests in films of TiN (205% of their size, with all of ours too high). Such measurements disagree widely, and a film may have open gaps between its grains."}, {"for": ["Cu in place of Ti, with one Ti vacancy"], "about": "r²SCAN forms and saddles in the DFT code, from a learned potential's search, with the other methods as single points on those structures, scaled to their own lattices. They're at 0 K, with one defect in a small periodic cell. Each migration barrier counts from the lowest state in its own cell, so a boundary that binds the mover can have a higher one than the crystal and still carry more. A migration barrier leaves out the cost of forming the defect. No antisites were sought. Too few measurements could be compared to pass or fail our migration barriers in conducting compounds. The mean error of r²SCAN was 1.56 eV for 3 loosely measured activation energies of guests in films of TiN (205% of their size, with all of ours too high). Such measurements disagree widely, and a film may have open gaps between its grains. The perfect crystal's energy, from which a segregation energy counts, is corrected to a cell of 432 sites, by r²SCAN's change there, in every method. "}], "members": [{"member": "C in place of N, with one N vacancy", "r²SCAN": -0.05, "PBEsol": -0.03, "RPBE": -0.03}, {"member": "the N vacancy", "r²SCAN": -0.01, "PBEsol": -0.01, "RPBE": 0.0}, {"member": "O in place of N, with one N vacancy", "r²SCAN": -0.31, "PBEsol": -0.37, "RPBE": -0.3}, {"member": "F in place of N, with one N vacancy", "r²SCAN": -1.19, "PBEsol": -1.12, "RPBE": -1.09}, {"member": "Al in place of Ti, with one Ti vacancy", "r²SCAN": -0.64, "PBEsol": -0.58, "RPBE": -0.58}, {"member": "Si in place of Ti, with one Ti vacancy", "note": "For Si in place of Ti, with one Ti vacancy, at the boundary: the final single point at its highest point along [001] is magnetic, which lowers it by 0.08 eV in r²SCAN, and it wasn't relaxed in that state.", "r²SCAN": -1.24, "PBEsol": -1.09, "RPBE": -1.1}, {"member": "Cl in place of N, with one N vacancy", "note": "For Cl in place of N, with one N vacancy, at the boundary: the final single point at its lowest form is magnetic, which lowers it by 0.09 eV in r²SCAN, and it wasn't relaxed in that state.", "r²SCAN": -2.97, "PBEsol": -2.79, "RPBE": -2.52}, {"member": "the Ti vacancy", "r²SCAN": -0.28, "PBEsol": -0.31, "RPBE": -0.31}, {"member": "Co in place of Ti, with one Ti vacancy", "r²SCAN": -0.89, "PBEsol": -1.17, "RPBE": -1.02}, {"member": "Cu in place of Ti, with one Ti vacancy", "r²SCAN": -1.19, "PBEsol": -1.22, "RPBE": -1.17}, {"member": "Ru in place of Ti, with one Ti vacancy", "r²SCAN": -1.35, "PBEsol": -1.4, "RPBE": -1.36}, {"member": "W in place of Ti, with one Ti vacancy", "r²SCAN": -0.69, "PBEsol": -0.71, "RPBE": -0.67}], "agreement": {"margin": 0.05, "PBEsol against r²SCAN": {"on_each_member's_sign": {"agree": 10, "disagree": 0, "too_close_to_tell": 2}, "on_each_pair's_order": {"agree": 57, "disagree": 1, "too_close_to_tell": 8}, "mean_difference": 0.000833, "mean_absolute_difference_as_percent_of_the_mean_size": 8.8, "mean_absolute_difference_in_changes_between_members_as_percent_of_their_mean_size": 14.7}, "RPBE against r²SCAN": {"on_each_member's_sign": {"agree": 10, "disagree": 0, "too_close_to_tell": 2}, "on_each_pair's_order": {"agree": 60, "disagree": 0, "too_close_to_tell": 6}, "mean_difference": 0.055, "mean_absolute_difference_as_percent_of_the_mean_size": 9.3, "mean_absolute_difference_in_changes_between_members_as_percent_of_their_mean_size": 15.7}}}, {"quantity": "migration barrier in the easiest direction less the perfect crystal's, in eV", "methods_and_checks": [{"for": ["C in place of N, with one N vacancy", "the N vacancy", "O in place of N, with one N vacancy", "F in place of N, with one N vacancy", "Al in place of Ti, with one Ti vacancy", "Si in place of Ti, with one Ti vacancy", "Cl in place of N, with one N vacancy", "the Ti vacancy", "Cu in place of Ti, with one Ti vacancy", "Ru in place of Ti, with one Ti vacancy", "W in place of Ti, with one Ti vacancy"], "about": "r²SCAN forms and saddles in the DFT code, from a learned potential's search, with the other methods as single points on those structures, scaled to their own lattices. They're at 0 K, with one defect in a small periodic cell. Each migration barrier counts from the lowest state in its own cell, so a boundary that binds the mover can have a higher one than the crystal and still carry more. A migration barrier leaves out the cost of forming the defect. No antisites were sought. Too few measurements could be compared to pass or fail our migration barriers in conducting compounds. The mean error of r²SCAN was 1.56 eV for 3 loosely measured activation energies of guests in films of TiN (205% of their size, with all of ours too high). Such measurements disagree widely, and a film may have open gaps between its grains."}, {"for": ["Co in place of Ti, with one Ti vacancy"], "about": "r²SCAN forms and saddles in the DFT code, from a learned potential's search, with the other methods as single points on those structures, scaled to their own lattices. They're at 0 K, with one defect in a small periodic cell. Each migration barrier counts from the lowest state in its own cell, so a boundary that binds the mover can have a higher one than the crystal and still carry more. A migration barrier leaves out the cost of forming the defect. No antisites were sought. Too few measurements could be compared to pass or fail our migration barriers in conducting compounds. The mean error of r²SCAN was 1.56 eV for 3 loosely measured activation energies of guests in films of TiN (205% of their size, with all of ours too high). Such measurements disagree widely, and a film may have open gaps between its grains."}], "members": [{"member": "C in place of N, with one N vacancy", "r²SCAN": -1.28, "PBEsol": -1.3, "RPBE": -0.94}, {"member": "the N vacancy", "r²SCAN": -1.3, "PBEsol": -1.21, "RPBE": -1.0}, {"member": "O in place of N, with one N vacancy", "r²SCAN": -0.99, "PBEsol": -0.96, "RPBE": -0.68}, {"member": "F in place of N, with one N vacancy", "r²SCAN": 0.42, "PBEsol": 0.57, "RPBE": 0.51}, {"member": "Al in place of Ti, with one Ti vacancy", "r²SCAN": -0.24, "PBEsol": -0.33, "RPBE": -0.12}, {"member": "Si in place of Ti, with one Ti vacancy", "note": "For Si in place of Ti, with one Ti vacancy, at the boundary: the final single point at its highest point along [001] is magnetic, which lowers it by 0.08 eV in r²SCAN, and it wasn't relaxed in that state.", "r²SCAN": -0.7, "PBEsol": -0.55, "RPBE": -0.28}, {"member": "Cl in place of N, with one N vacancy", "note": "For Cl in place of N, with one N vacancy, at the boundary: the final single point at its lowest form is magnetic, which lowers it by 0.09 eV in r²SCAN, and it wasn't relaxed in that state.", "r²SCAN": -0.98, "PBEsol": -0.88, "RPBE": -0.93}, {"member": "the Ti vacancy", "r²SCAN": -0.73, "PBEsol": -0.86, "RPBE": -0.54}, {"member": "Co in place of Ti, with one Ti vacancy", "r²SCAN": -0.14, "PBEsol": -0.59, "RPBE": -0.42}, {"member": "Cu in place of Ti, with one Ti vacancy", "r²SCAN": -0.08, "PBEsol": 0.11, "RPBE": -0.06}, {"member": "Ru in place of Ti, with one Ti vacancy", "r²SCAN": -0.69, "PBEsol": -0.64, "RPBE": -0.51}, {"member": "W in place of Ti, with one Ti vacancy", "r²SCAN": -1.15, "PBEsol": -1.24, "RPBE": -1.03}], "agreement": {"margin": 0.05, "PBEsol against r²SCAN": {"on_each_member's_sign": {"agree": 11, "disagree": 1}, "on_each_pair's_order": {"agree": 56, "disagree": 1, "too_close_to_tell": 9}, "mean_difference": -0.00167, "mean_absolute_difference_as_percent_of_the_mean_size": 17.7, "mean_absolute_difference_in_changes_between_members_as_percent_of_their_mean_size": 30.3}, "RPBE against r²SCAN": {"on_each_member's_sign": {"agree": 12, "disagree": 0}, "on_each_pair's_order": {"agree": 56, "disagree": 3, "too_close_to_tell": 7}, "mean_difference": 0.155, "mean_absolute_difference_as_percent_of_the_mean_size": 27.8, "mean_absolute_difference_in_changes_between_members_as_percent_of_their_mean_size": 33.1}}}, {"quantity": "activation energy of that mover's dilute flux in the easiest direction less the perfect crystal's, in eV (with the segregation energy counted)", "methods_and_checks": [{"for": ["C in place of N, with one N vacancy", "the N vacancy", "O in place of N, with one N vacancy", "F in place of N, with one N vacancy", "Al in place of Ti, with one Ti vacancy", "Si in place of Ti, with one Ti vacancy", "Cl in place of N, with one N vacancy", "the Ti vacancy", "Ru in place of Ti, with one Ti vacancy", "W in place of Ti, with one Ti vacancy"], "about": "r²SCAN forms and saddles in the DFT code, from a learned potential's search, with the other methods as single points on those structures, scaled to their own lattices. They're at 0 K, with one defect in a small periodic cell. Each migration barrier counts from the lowest state in its own cell, so a boundary that binds the mover can have a higher one than the crystal and still carry more. A migration barrier leaves out the cost of forming the defect. No antisites were sought. Too few measurements could be compared to pass or fail our migration barriers in conducting compounds. The mean error of r²SCAN was 1.56 eV for 3 loosely measured activation energies of guests in films of TiN (205% of their size, with all of ours too high). Such measurements disagree widely, and a film may have open gaps between its grains."}, {"for": ["Co in place of Ti, with one Ti vacancy"], "about": "r²SCAN forms and saddles in the DFT code, from a learned potential's search, with the other methods as single points on those structures, scaled to their own lattices. They're at 0 K, with one defect in a small periodic cell. Each migration barrier counts from the lowest state in its own cell, so a boundary that binds the mover can have a higher one than the crystal and still carry more. A migration barrier leaves out the cost of forming the defect. No antisites were sought. Too few measurements could be compared to pass or fail our migration barriers in conducting compounds. The mean error of r²SCAN was 1.56 eV for 3 loosely measured activation energies of guests in films of TiN (205% of their size, with all of ours too high). Such measurements disagree widely, and a film may have open gaps between its grains."}, {"for": ["Cu in place of Ti, with one Ti vacancy"], "about": "r²SCAN forms and saddles in the DFT code, from a learned potential's search, with the other methods as single points on those structures, scaled to their own lattices. They're at 0 K, with one defect in a small periodic cell. Each migration barrier counts from the lowest state in its own cell, so a boundary that binds the mover can have a higher one than the crystal and still carry more. A migration barrier leaves out the cost of forming the defect. No antisites were sought. Too few measurements could be compared to pass or fail our migration barriers in conducting compounds. The mean error of r²SCAN was 1.56 eV for 3 loosely measured activation energies of guests in films of TiN (205% of their size, with all of ours too high). Such measurements disagree widely, and a film may have open gaps between its grains. The perfect crystal's energy, from which a segregation energy counts, is corrected to a cell of 432 sites, by r²SCAN's change there, in every method. "}], "members": [{"member": "C in place of N, with one N vacancy", "r²SCAN": -1.33, "PBEsol": -1.33, "RPBE": -0.97}, {"member": "the N vacancy", "r²SCAN": -1.31, "PBEsol": -1.23, "RPBE": -1.0}, {"member": "O in place of N, with one N vacancy", "r²SCAN": -1.3, "PBEsol": -1.33, "RPBE": -0.98}, {"member": "F in place of N, with one N vacancy", "r²SCAN": -0.77, "PBEsol": -0.55, "RPBE": -0.58}, {"member": "Al in place of Ti, with one Ti vacancy", "r²SCAN": -0.88, "PBEsol": -0.91, "RPBE": -0.7}, {"member": "Si in place of Ti, with one Ti vacancy", "note": "For Si in place of Ti, with one Ti vacancy, at the boundary: the final single point at its highest point along [001] is magnetic, which lowers it by 0.08 eV in r²SCAN, and it wasn't relaxed in that state.", "r²SCAN": -1.94, "PBEsol": -1.64, "RPBE": -1.38}, {"member": "Cl in place of N, with one N vacancy", "note": "For Cl in place of N, with one N vacancy, at the boundary: the final single point at its lowest form is magnetic, which lowers it by 0.09 eV in r²SCAN, and it wasn't relaxed in that state.", "r²SCAN": -3.95, "PBEsol": -3.67, "RPBE": -3.44}, {"member": "the Ti vacancy", "r²SCAN": -1.01, "PBEsol": -1.16, "RPBE": -0.85}, {"member": "Co in place of Ti, with one Ti vacancy", "r²SCAN": -1.03, "PBEsol": -1.76, "RPBE": -1.44}, {"member": "Cu in place of Ti, with one Ti vacancy", "r²SCAN": -1.27, "PBEsol": -1.12, "RPBE": -1.23}, {"member": "Ru in place of Ti, with one Ti vacancy", "r²SCAN": -2.04, "PBEsol": -2.04, "RPBE": -1.88}, {"member": "W in place of Ti, with one Ti vacancy", "r²SCAN": -1.85, "PBEsol": -1.95, "RPBE": -1.7}], "agreement": {"margin": 0.05, "PBEsol against r²SCAN": {"on_each_member's_sign": {"agree": 12, "disagree": 0}, "on_each_pair's_order": {"agree": 53, "disagree": 6, "too_close_to_tell": 7}, "mean_difference": -0.000833, "mean_absolute_difference_as_percent_of_the_mean_size": 11.1, "mean_absolute_difference_in_changes_between_members_as_percent_of_their_mean_size": 33.2}, "RPBE against r²SCAN": {"on_each_member's_sign": {"agree": 12, "disagree": 0}, "on_each_pair's_order": {"agree": 53, "disagree": 7, "too_close_to_tell": 6}, "mean_difference": 0.211, "mean_absolute_difference_as_percent_of_the_mean_size": 17.9, "mean_absolute_difference_in_changes_between_members_as_percent_of_their_mean_size": 31.4}}}]}